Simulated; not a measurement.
{"formula": "Sc3VO7", "space_group": "C222_1", "property": "elastic stiffness", "method": {"name": "r²SCAN, from the stresses under small strains with the atoms relaxed, at 0 K", "program": "dft", "known_error": "In our tests of r²SCAN on semiconductors and insulators without moments, the bulk modulus was typically 6% from the measured one (167 crystals), and the shear modulus 4%, mostly too high (57)."}, "notes": ["The remaining notes are on the crystal's structure and ground state.", "The gap in r²SCAN is typically 20 to 30% too narrow, by our tests."], "caution": "Some of these results are doubtful; see the notes after them.", "values": {"bulk_modulus_GPa": null, "shear_modulus_GPa": null, "young_modulus_GPa": null, "poisson_ratio": null, "elastically_stable": null, "elastic_constants_GPa": null, "density_g_per_cm3": 4.12}, "structure": {"cell": {"a": 7.125, "b": 9.779, "c": 6.895}, "sites": [["Sc", "4a", 0.0582, 0, 0], ["Sc", "8c", 0.2294, 0.2712, 0.7621], ["V", "4a", 0.5133, 0, 0], ["O", "4b", 0, 0.1265, 0.25], ["O", "4b", 0, 0.5685, 0.25], ["O", "4b", 0, 0.8539, 0.25], ["O", "8c", 0.1711, 0.3713, 0.0558], ["O", "8c", 0.2049, 0.3735, 0.4761]], "relaxed_in": "r²SCAN", "starting_structure": "a guess, made by putting other elements into a known structure and scaling its cell"}, "ground_state": {"method": "r²SCAN", "program": "dft", "energy_above_hull_meV_per_atom": 70, "magnetic_order": "none"}, "notes_on_the_results": {"notes": ["Two cells with opposite strains lie on average 1.40 meV per atom lower than they would if their stress were linear in the strain, so the stresses give no reliable elastic constants. That happens where the structure is a shallow saddle at 0 K, so that a small strain of either sign tips its atoms off their places.", "A linear fit to the stresses all the same gives, in GPa, C₁₁ = 254, C₁₂ = 86.1, C₁₃ = 126, C₂₂ = 344, C₂₃ = 107, C₃₃ = 321, C₄₄ = 97.2, C₅₅ = 116, C₆₆ = 12.2 (atoms relaxed under strains of about 1%, x along a and y in the plane of a and b). Hill's mean of those gives a bulk modulus of 172 GPa and a shear modulus of 63.1 GPa. These numbers may be far off, and don't count as results."]}, "run_times": {"this_property": ["r²SCAN relaxation in a fixed cell for the elastic constants, 7 runs (22 atoms, 72 k-points): from 13 s (2 steps) to 88 s (8 steps) on 16 vCPUs, summing to 4.1 min."]}}